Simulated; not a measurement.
{"material": "Fddd TiSi₂(010) on P4/nmm PbClF(001)", "family": "metals on semiconductors and insulators", "design": {"substrate": "PbClF", "film": "TiSi2", "fit": 1}, "method": "One abrupt interface between two stoichiometric slabs in vacuum, at 0 K, with the film strained to the substrate. Indices are on the axes of each space group's standard setting. Each crystal was relaxed beforehand in r²SCAN+rVV10 in VASP. The learned potential PET-MAD ranked its faces and endings, and with D3 chose the arrangement, and but for magnetic metals and some other magnets set the film's thinning and inner displacements and each slab's far face, which DFT holds as they are. r²SCAN+rVV10 in our DFT code (PAW, 480 eV, dipole correction) relaxed up to 6 Å on each side of the interface, and the same atoms of each slab alone, for up to three pairs of endings. The values are those of the pair with the highest work of separation less the cost of its two cuts, which is the potential's less what the bare slabs gain in DFT. Band edges are those of the unstrained bulk crystals in HSE06, plus any spin–orbit shift, lined up by the atoms' potentials in each slab's middle, and followed to the interface along any field there. The spin–orbit shifts of PbClF are HSE06's own, on that build. They're how far the whole zone's edges move, against the mean potential, when the coupling is turned on.", "check_against_measurements": {"summary": "The barriers were compared with published measurements on 249 pairs, whatever face was measured and with a pair's two barriers related by its measured gap, and were 0.45 eV off for electrons and 0.53 for holes (root mean square), with the largest misses on wide gaps. Their differences between two substrates under one metal beat predicting none, though for electrons only narrowly without the gaps of over 5 eV, but those between two metals on one substrate didn't: they were 0.44 eV off against 0.38, though 70% of those measured at 0.2 eV or more had the right sign. The works were compared with those of 62 pairs, mostly from liquid drops on ceramics or glass and then raised by 28% (the median by which the solid metals' calculated surface energies exceed their liquids' measured surface tensions), and were 0.76 J/m² too high on average, most of all on nitrides, SiC and diamond, and their differences were worse than predicting none (1.04 against 0.54 J/m²). The dipole is unchecked. Where two metals' barriers were calculated to differ by 0.65 eV or more, the measured difference was typically a third of that, so a ranking of metals is the calculation's, and may not hold in real contacts. The 25 electron barriers that were calculated at 0.6 eV or less, with 1.5 eV or more for holes, were 0.5 eV too low on average. About a fifth of the library was added after this comparison: most of its magnets, ordered alloys and semimetals, every crystal of over 24 atoms, and those with Pr, Nd or a noble gas. Eleven electron barriers with those metals, seven of them Cr's, were then 0.77 eV off, or 0.43 without Cr on BN, which was 2.2 eV too low. Three more were stopped unfinished.", "properties": {"electron barrier": {"bar": "missed, with an error in a change of substrate of 0.63 eV, against a bar of 0.40 and 1.31 for predicting no change", "least_change_taken_as_resolved": "0.65 eV"}, "hole barrier": {"bar": "missed, with an error in a change of substrate of 0.80 eV, against a bar of 0.40 and 1.71 for predicting no change", "least_change_taken_as_resolved": "0.8 eV"}}, "failed": {"a barrier's change between two metals on one substrate": "an error of 0.44 eV, against a bar of 0.40 and 0.38 for predicting no change", "work of separation": "an error in a change of 1.04 J/m², against a bar of 0.45 and 0.54 for predicting no change"}}, "known_limit": "Against measurements of liquid metals on crystals with a gap, this method's works of separation did worse than predicting no change. They are those of ideal, clean faces, and can be many times the measured ones, above all on diamond, SiC and nitrides.", "warnings": ["Nothing tests how far the two crystals would react in time, or whether this interface could be grown. Other faces, endings or oxygen contents can give very different values."], "caution": "Some of these results are doubtful; see the notes after them.", "substrate": {"formula": "PbClF", "space_group": "P4/nmm", "lattice_lengths_A": [4.088, 4.088, 7.194], "face": "(001)", "cells_in_the_ending": 1, "outer_planes_before_relaxing": "Cl, Pb at 1.0 Å, F₂ at 2.5 Å", "on_the_relaxed_bare_face": "each element's outermost atom lies at a depth of 0.0 Å for Cl, 1.1 Å for Pb and 2.6 Å for F", "hse06_gap_eV": 4.19, "r2scan_rvv10_gap_without_spin_orbit_coupling_eV": 3.88, "spin_orbit_coupling_included": true, "bare_ionisation_energy_eV": 8.15, "bare_electron_affinity_eV": 3.96}, "film": {"formula": "TiSi2", "space_group": "Fddd", "lattice_lengths_A": [4.777, 8.226, 8.508], "face": "(010)", "cells_in_the_ending": 1, "outer_planes_before_relaxing": "Si, Ti at 0.7 Å, Si at 1.4 Å, Si at 2.1 Å", "on_the_relaxed_bare_face": "each element's outermost atom lies at a depth of 0.0 Å for Si and 0.5 Å for Ti", "note": "The lattice lengths are the unstrained crystal's, and the bare levels the strained film's.", "bare_work_function_eV": 4.5}, "fit": "5 cells of TiSi₂(010) on 6 of PbClF(001), with [30-1] along [100], in 100.3 Å² and 198 atoms; the film is strained by +1.1% and −2.4% in the plane and +0.4% along its normal", "values": {"electron_barrier_eV": 0.36, "hole_barrier_eV": 3.82, "work_of_separation_J_per_m2": 0.49, "shortest_distance_across_A": 2.58, "interface_dipole_eV": 0.17}, "standard_errors": {}, "definitions": {"electron_barrier_eV": "The substrate's conduction edge less the Fermi level.", "hole_barrier_eV": "The Fermi level less the substrate's valence edge.", "work_of_separation_J_per_m2": "The energy to part the interface into two relaxed slabs, with the film still strained.", "shortest_distance_across_A": "The shortest distance between an atom of the substrate and one of the film.", "interface_dipole_eV": "How far joining raises the film's levels against the substrate's, from where a common vacuum level puts them."}, "search": ["the learned potential PET-MAD, with D3's dispersion, relaxed 32 placings, and has a work of separation of 0.64 J/m² for this one", "PbClF ends, before relaxing and in one cell of its face, in Cl, Pb at 1.0 Å, F₂ at 2.5 Å", "TiSi₂ ends, before relaxing and in one cell of its face, in Si, Ti at 0.7 Å, Si at 1.4 Å, Si at 2.1 Å"], "other_endings": [], "bonding": "shortest distance across 2.58 Å (Ti–Cl, the film's atom first); contacts within 1.17 times their covalent radii and 0.7 Å of both atoms' shortest: Ti–Cl 4.0 per nm² at 2.58–2.74 Å", "structure": {"cell_A": [[-8.175, 0.0, 0.0], [-4.088, -12.263, 0.0], [0.0, 0.0, 46.08]], "symbols": "Cl Pb F F Pb Cl Cl Pb F F Pb Cl Cl Pb F F Pb Cl Cl Pb F F Pb Cl Cl Pb F F Pb Cl Cl Pb F F Pb Cl Cl Pb F F Pb Cl Cl Pb F F Pb Cl Cl Pb F F Pb Cl Cl Pb F F Pb Cl Cl Pb F F Pb Cl Cl Pb F F Pb Cl Cl Pb F F Pb Cl Cl Pb F F Pb Cl Cl Pb F F Pb Cl Cl Pb F F Pb Cl Cl Pb F F Pb Cl Cl Pb F F Pb Cl Si Ti Si Si Ti Si Si Ti Si Si Ti Si Si Ti Si Si Ti Si Si Ti Si Si Ti Si Si Ti Si Si Ti Si Si Ti Si Si Ti Si Si Ti Si Si Ti Si Si Ti Si Si Ti Si Si Ti Si Si Ti Si Si Ti Si Si Ti Si Si Ti Si Si Ti Si Si Ti Si Si Ti Si Si Ti Si Si Ti Si Si Ti Si Si Ti Si Si Ti Si Si Ti Si", "substrate_atoms": 108, "positions_from_the_learned_potential_A": [[-6.13, -8.17, 6.56], [-8.18, -6.14, 7.65], [-8.17, -8.17, 9.14], [-6.13, -6.13, 9.14], [-6.13, -8.17, 10.62], [-8.18, -6.13, 11.69], [-6.13, -8.18, 13.83], [-8.18, -6.13, 14.88], [-8.18, -8.18, 16.36], [-6.13, -6.13, 16.36], [-6.13, -8.18, 17.84], [-8.18, -6.13, 18.89], [-6.13, -8.18, 21.03], [-8.18, -6.14, 22.08], [-8.18, -8.15, 23.59], [-6.12, -6.1, 23.63], [-6.13, -8.17, 25.09], [-8.09, -5.74, 26.31], [-6.13, -4.08, 6.56], [-8.18, -2.05, 7.65], [-8.17, -4.08, 9.14], [-6.13, -2.04, 9.14], [-6.13, -4.09, 10.62], [-8.18, -2.04, 11.69], [-6.13, -4.09, 13.83], [-8.18, -2.04, 14.88], [-8.18, -4.09, 16.36], [-6.13, -2.04, 16.36], [-6.13, -4.09, 17.84], [-8.18, -2.04, 18.89], [-6.13, -4.09, 21.03], [-8.21, -2.05, 22.03], [-8.13, -4.09, 23.57], [-6.11, -2.02, 23.61], [-6.14, -4.01, 25.02], [-8.37, -1.97, 25.9], [-10.21, -8.17, 6.56], [-4.09, -6.14, 7.65], [-4.09, -8.17, 9.14], [-10.22, -6.13, 9.14], [-10.22, -8.17, 10.62], [-4.09, -6.13, 11.69], [-10.22, -8.18, 13.83], [-4.09, -6.13, 14.88], [-4.09, -8.18, 16.36], [-2.04, -6.13, 16.36], [-10.22, -8.18, 17.84], [-4.09, -6.13, 18.89], [-10.22, -8.18, 21.03], [-4.09, -6.12, 22.07], [-4.04, -8.17, 23.56], [-10.19, -6.16, 23.62], [-10.23, -8.25, 25.04], [-3.98, -6.47, 26.23], [-2.04, -4.08, 6.56], [-4.09, -2.05, 7.65], [-4.09, -4.08, 9.14], [-2.04, -2.04, 9.14], [-2.04, -4.09, 10.62], [-4.09, -2.04, 11.69], [-2.04, -4.09, 13.83], [-4.09, -2.04, 14.88], [-4.09, -4.09, 16.36], [-2.04, -2.04, 16.36], [-2.04, -4.09, 17.84], [-4.09, -2.04, 18.89], [-2.04, -4.09, 21.03], [-4.1, -2.04, 22.02], [-4.1, -4.1, 23.59], [-2.1, -2.07, 23.48], [-2.06, -4.08, 25.08], [-3.96, -2.1, 26.2], [-6.13, -12.26, 6.56], [-8.18, -10.23, 7.65], [-8.17, -12.26, 9.14], [-6.13, -10.22, 9.14], [-6.13, -12.26, 10.62], [-8.18, -10.22, 11.69], [-2.04, 0.0, 13.83], [-8.18, -10.22, 14.88], [-4.09, 0.0, 16.36], [-6.13, -10.22, 16.36], [-2.04, 0.0, 17.84], [-8.18, -10.22, 18.89], [-2.04, 0.0, 21.03], [-8.18, -10.21, 22.03], [-8.26, -12.26, 23.58], [-6.18, -10.19, 23.49], [-6.17, -12.26, 25.04], [-8.04, -10.15, 26.22], [-10.21, -12.26, 6.56], [-4.09, -10.23, 7.65], [-4.09, -12.26, 9.14], [-10.22, -10.22, 9.14], [-10.22, -12.26, 10.62], [-4.09, -10.22, 11.69], [-6.13, 0.0, 13.83], [-4.09, -10.22, 14.88], [0.0, 0.0, 16.36], [-10.22, -10.22, 16.36], [-6.13, 0.0, 17.84], [-4.09, -10.22, 18.89], [-6.13, 0.0, 21.03], [-4.13, -10.21, 22.03], [-8.12, -0.0, 23.51], [-10.19, -10.24, 23.61], [-10.27, -12.26, 24.98], [-4.26, -10.29, 25.89], [-2.34, -2.4, 39.52], [-7.34, -2.37, 38.95], [-1.16, -1.03, 38.01], [-9.36, -3.57, 37.7], [-3.24, -2.33, 36.88], [-7.31, -2.33, 36.18], [-1.19, -1.11, 35.52], [-1.19, -3.56, 34.89], [-3.23, -2.33, 34.12], [-7.32, -2.33, 33.54], [-1.19, -1.11, 32.77], [-1.19, -3.57, 32.12], [-3.22, -2.33, 31.47], [-7.31, -2.34, 30.82], [-5.26, -3.55, 29.93], [-9.28, -3.46, 29.6], [-3.25, -2.35, 28.66], [-6.59, -2.44, 28.23], [-6.42, -4.85, 39.52], [-3.25, -4.82, 38.95], [-5.25, -3.49, 38.01], [-5.27, -6.02, 37.7], [-7.32, -4.78, 36.88], [-3.22, -4.79, 36.18], [-5.28, -3.56, 35.52], [-5.28, -6.01, 34.89], [-7.32, -4.79, 34.12], [-3.23, -4.79, 33.54], [-5.28, -3.56, 32.76], [-5.28, -6.02, 32.14], [-7.31, -4.79, 31.47], [-3.24, -4.78, 30.82], [-9.36, -6.01, 29.96], [-5.24, -5.91, 29.64], [-7.34, -4.88, 28.68], [-2.48, -4.79, 28.28], [-6.42, -9.76, 39.52], [-3.25, -9.72, 38.95], [-5.25, -8.39, 38.01], [-5.27, -10.93, 37.7], [-7.32, -9.69, 36.88], [-11.4, -9.69, 36.18], [-5.28, -8.47, 35.52], [-5.28, -10.92, 34.89], [-7.32, -9.69, 34.12], [-3.23, -9.69, 33.54], [-5.28, -8.47, 32.76], [-5.28, -10.93, 32.15], [-7.31, -9.69, 31.47], [-11.4, -9.69, 30.82], [-9.36, -10.91, 29.94], [-5.22, -10.8, 29.66], [-7.34, -9.76, 28.67], [-10.69, -9.72, 28.23], [-10.51, -7.3, 39.52], [-7.34, -7.27, 38.95], [-9.34, -5.94, 38.01], [-9.36, -8.47, 37.7], [-3.24, -7.24, 36.88], [-7.31, -7.24, 36.18], [-9.36, -6.02, 35.52], [-9.36, -8.47, 34.89], [-3.23, -7.24, 34.12], [-7.32, -7.24, 33.54], [-9.36, -6.01, 32.76], [-9.36, -8.47, 32.11], [-3.22, -7.23, 31.48], [-7.32, -7.24, 30.8], [-5.24, -8.46, 29.99], [-9.31, -8.37, 29.59], [-3.26, -7.23, 28.67], [-6.47, -7.38, 28.27], [-10.51, -12.21, 39.52], [-7.34, -12.18, 38.95], [-9.34, -10.84, 38.01], [-5.27, -1.12, 37.7], [-11.41, -12.14, 36.88], [-7.31, -12.14, 36.18], [-9.36, -10.92, 35.52], [-5.28, -1.11, 34.89], [-11.41, -12.14, 34.12], [-7.32, -12.14, 33.54], [-9.36, -10.92, 32.76], [-5.27, -1.11, 32.13], [-11.39, -12.14, 31.47], [-7.32, -12.14, 30.79], [-1.17, -1.12, 30.0], [-5.24, -1.02, 29.62], [-11.42, -12.17, 28.72], [-6.37, -12.22, 28.24]], "relaxed_positions_A": [[-6.13, -8.17, 6.56], [-8.18, -6.14, 7.65], [-8.17, -8.17, 9.14], [-6.13, -6.13, 9.14], [-6.13, -8.17, 10.62], [-8.18, -6.13, 11.69], [-6.13, -8.18, 13.83], [-8.18, -6.13, 14.88], [-8.18, -8.18, 16.36], [-6.13, -6.13, 16.36], [-6.13, -8.18, 17.84], [-8.18, -6.13, 18.89], [-6.13, -8.18, 21.03], [-8.16, -6.15, 22.07], [-8.19, -8.14, 23.6], [-6.1, -6.11, 23.6], [-6.12, -8.17, 25.08], [-8.01, -5.83, 26.33], [-6.13, -4.08, 6.56], [-8.18, -2.05, 7.65], [-8.17, -4.08, 9.14], [-6.13, -2.04, 9.14], [-6.13, -4.09, 10.62], [-8.18, -2.04, 11.69], [-6.13, -4.09, 13.83], [-8.18, -2.04, 14.88], [-8.18, -4.09, 16.36], [-6.13, -2.04, 16.36], [-6.13, -4.09, 17.84], [-8.18, -2.04, 18.89], [-6.13, -4.09, 21.03], [-8.22, -2.06, 22.1], [-8.11, -4.16, 23.54], [-6.07, -2.04, 23.59], [-6.13, -4.05, 24.99], [-8.34, -2.01, 25.67], [-10.21, -8.17, 6.56], [-4.09, -6.14, 7.65], [-4.09, -8.17, 9.14], [-10.22, -6.13, 9.14], [-10.22, -8.17, 10.62], [-4.09, -6.13, 11.69], [-10.22, -8.18, 13.83], [-4.09, -6.13, 14.88], [-4.09, -8.18, 16.36], [-2.04, -6.13, 16.36], [-10.22, -8.18, 17.84], [-4.09, -6.13, 18.89], [-10.22, -8.18, 21.03], [-4.07, -6.13, 22.07], [-4.02, -8.15, 23.55], [-10.18, -6.18, 23.6], [-10.22, -8.23, 25.01], [-3.95, -6.37, 26.19], [-2.04, -4.08, 6.56], [-4.09, -2.05, 7.65], [-4.09, -4.08, 9.14], [-2.04, -2.04, 9.14], [-2.04, -4.09, 10.62], [-4.09, -2.04, 11.69], [-2.04, -4.09, 13.83], [-4.09, -2.04, 14.88], [-4.09, -4.09, 16.36], [-2.04, -2.04, 16.36], [-2.04, -4.09, 17.84], [-4.09, -2.04, 18.89], [-2.04, -4.09, 21.03], [-4.09, -2.05, 22.03], [-4.1, -4.13, 23.58], [-2.14, -2.09, 23.47], [-2.06, -4.12, 25.07], [-3.97, -2.17, 26.25], [-6.13, -12.26, 6.56], [-8.18, -10.23, 7.65], [-8.17, -12.26, 9.14], [-6.13, -10.22, 9.14], [-6.13, -12.26, 10.62], [-8.18, -10.22, 11.69], [-2.04, 0.0, 13.83], [-8.18, -10.22, 14.88], [-4.09, 0.0, 16.36], [-6.13, -10.22, 16.36], [-2.04, 0.0, 17.84], [-8.18, -10.22, 18.89], [-2.04, 0.0, 21.03], [-8.17, -10.22, 22.04], [-8.28, -12.26, 23.58], [-6.22, -10.2, 23.48], [-6.21, -12.28, 25.13], [-8.06, -10.1, 26.3], [-10.21, -12.26, 6.56], [-4.09, -10.23, 7.65], [-4.09, -12.26, 9.14], [-10.22, -10.22, 9.14], [-10.22, -12.26, 10.62], [-4.09, -10.22, 11.69], [-6.13, 0.0, 13.83], [-4.09, -10.22, 14.88], [0.0, 0.0, 16.36], [-10.22, -10.22, 16.36], [-6.13, 0.0, 17.84], [-4.09, -10.22, 18.89], [-6.13, 0.0, 21.03], [-4.13, -10.22, 22.1], [-8.05, -0.01, 23.46], [-10.15, -10.23, 23.61], [-10.26, -12.28, 24.95], [-4.24, -10.29, 25.69], [-2.33, -2.35, 39.62], [-7.33, -2.31, 39.05], [-1.16, -0.98, 38.11], [-9.36, -3.51, 37.81], [-3.23, -2.28, 36.98], [-7.31, -2.28, 36.28], [-1.18, -1.06, 35.62], [-1.19, -3.51, 34.99], [-3.23, -2.28, 34.22], [-7.32, -2.28, 33.65], [-1.18, -1.05, 32.85], [-1.19, -3.51, 32.21], [-3.22, -2.28, 31.52], [-7.31, -2.28, 30.94], [-5.32, -3.49, 29.92], [-9.21, -3.37, 29.62], [-3.22, -2.34, 28.71], [-6.97, -2.42, 28.31], [-6.42, -4.8, 39.62], [-3.24, -4.77, 39.05], [-5.24, -3.43, 38.11], [-5.27, -5.97, 37.81], [-7.32, -4.73, 36.98], [-3.22, -4.73, 36.28], [-5.27, -3.51, 35.62], [-5.27, -5.96, 34.99], [-7.32, -4.73, 34.22], [-3.23, -4.73, 33.65], [-5.28, -3.51, 32.81], [-5.28, -5.97, 32.23], [-7.33, -4.76, 31.54], [-3.26, -4.73, 30.83], [-9.38, -6.04, 30.05], [-5.26, -5.86, 29.69], [-7.39, -4.87, 28.72], [-2.31, -4.77, 28.31], [-6.42, -9.7, 39.62], [-3.24, -9.67, 39.05], [-5.24, -8.34, 38.11], [-5.27, -10.87, 37.81], [-7.32, -9.63, 36.98], [-11.39, -9.64, 36.28], [-5.27, -8.41, 35.62], [-5.27, -10.86, 34.99], [-7.32, -9.64, 34.22], [-3.23, -9.64, 33.65], [-5.27, -8.42, 32.85], [-5.28, -10.88, 32.23], [-7.31, -9.65, 31.54], [-11.38, -9.64, 30.96], [-9.4, -10.87, 29.96], [-5.13, -10.74, 29.6], [-7.3, -9.74, 28.74], [-11.1, -9.7, 28.31], [-10.51, -7.25, 39.62], [-7.33, -7.22, 39.05], [-9.33, -5.88, 38.11], [-9.36, -8.42, 37.81], [-3.23, -7.18, 36.98], [-7.31, -7.18, 36.28], [-9.36, -5.96, 35.62], [-9.36, -8.41, 34.99], [-3.23, -7.18, 34.22], [-7.32, -7.18, 33.65], [-9.36, -5.95, 32.84], [-9.35, -8.4, 32.17], [-3.23, -7.17, 31.55], [-7.32, -7.2, 30.82], [-5.23, -8.45, 30.16], [-9.36, -8.4, 29.54], [-3.29, -7.2, 28.71], [-6.23, -7.45, 28.29], [-10.51, -12.16, 39.62], [-7.33, -12.12, 39.05], [-9.33, -10.79, 38.11], [-5.27, -1.06, 37.81], [-11.41, -12.09, 36.98], [-7.31, -12.09, 36.28], [-9.36, -10.87, 35.62], [-5.27, -1.05, 34.99], [-11.4, -12.09, 34.22], [-7.32, -12.09, 33.65], [-9.36, -10.85, 32.83], [-5.25, -1.04, 32.19], [-11.39, -12.09, 31.57], [-7.33, -12.08, 30.82], [-1.16, -1.06, 30.1], [-5.25, -1.03, 29.57], [-11.4, -12.16, 28.83], [-6.34, -12.24, 28.26]], "largest_force_eV_per_A": 0.032}, "notes_on_the_results": {"warnings": ["The comparison with measurements had no search of the whole zone, and took every spin–orbit shift from r²SCAN, so it doesn't test how the edges of PbClF are found here."]}, "run_times": ["structure search with the learned potential PET-MAD and D3 (198 atoms): 501 s on 16 vCPUs (AMD EPYC).", "r²SCAN+rVV10 potentials and edges of a bulk crystal in our DFT code (6 atoms): 6 s on 16 vCPUs (AMD EPYC).", "HSE06 band edges of a bulk crystal in our DFT code (6 atoms): 7 s on 16 vCPUs (AMD EPYC).", "r²SCAN+rVV10 relaxation of a slab in our DFT code, 3 runs (90 to 198 atoms): 100 to 1,253 s each on 16 vCPUs (Intel Xeon).", "r²SCAN+rVV10 single point of a slab in our DFT code (198 atoms): 347 s on 60 vCPUs (AMD EPYC).", "r²SCAN+rVV10 single point of a slab in our DFT code, 2 runs (90 to 108 atoms): 75 to 440 s each on 16 vCPUs (Intel Xeon).", "HSE06 band edges of PbClF, at listed points and over the zone, in our DFT code (6 atoms): 9 s on 16 vCPUs (AMD EPYC).", "HSE06 band edges of PbClF over the zone, without and with spin–orbit coupling, each started from r²SCAN, in our DFT code (6 atoms): 44 s on 16 vCPUs (Intel Xeon)."]}